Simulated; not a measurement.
{"series": "Adsorption of Cl2 on H-ended Si", "what_changes": "the face", "about": "These values are gathered from the members' own records, and the series may have further members that aren't given here. A pair of members is compared in the methods that have both. The methods disagree on it if two put it in opposite orders, each by more than any stated margin, and it's otherwise too close to tell if one is within that margin. Signs are counted likewise. A percentage is null where the mean size is within the margin. Agreement between methods doesn't show that they're right.", "quantities": [{"quantity": "adsorption energy, in eV", "methods_and_checks": ["Plane-wave PAW DFT, with one adsorbate in a periodic slab's cell. A learned potential proposed the poses, r²SCAN+rVV10 relaxed the best, and the other functionals took its lowest structure, which they relaxed again on metals and left as it was elsewhere, so another form may be lower in them. Each value is for the lowest structure found in which the adsorbate stays whole, counted from the clean slab and the free adsorbate, and is negative for binding. A member that reacted in every start, or in effect in its lowest structure, is missing. Reactions weren't searched for and no barrier was calculated, so a member with no remark on a lower product may be only metastable too. Members can also differ in their cell, as each one's coverage shows, and unlike surfaces in their slab's thickness and in how fully they're ended."], "members": [{"member": "Si(100)-(2×1), with one H on each dimer atom", "note": "0.8 per nm²; no bond to the surface; the search also met a lower product of a reaction, at -3.66 eV in r²SCAN+rVV10; its class is unchecked against measurements", "r²SCAN+rVV10": -0.26, "rev-vdW-DF2": -0.29, "RPBE-D3": -0.24, "HSE06-D3": -0.29, "ωB97M-V": -0.18}, {"member": "Si(110), with one H on each top Si atom", "note": "0.8 per nm²; no bond to the surface; the search also met a lower product of a reaction, at -3.23 eV in r²SCAN+rVV10; its class is unchecked against measurements", "r²SCAN+rVV10": -0.22, "rev-vdW-DF2": -0.23, "RPBE-D3": -0.2, "HSE06-D3": -0.22, "ωB97M-V": -0.14}, {"member": "Si(111), with one H on each top Si atom", "note": "0.9 per nm²; no bond to the surface; the search also met a lower product of a reaction, at -2.56 eV in r²SCAN+rVV10; its class is unchecked against measurements", "r²SCAN+rVV10": -0.23, "rev-vdW-DF2": -0.25, "RPBE-D3": -0.2, "HSE06-D3": -0.24, "ωB97M-V": -0.14}], "agreement": {"margin": 0.05, "all methods": {"on_each_member's_sign": {"agree": 3, "disagree": 0}, "on_each_pair's_order": {"agree": 0, "disagree": 0, "too_close_to_tell": 3}}, "rev-vdW-DF2 against r²SCAN+rVV10": {"on_each_member's_sign": {"agree": 3, "disagree": 0}, "on_each_pair's_order": {"agree": 0, "disagree": 0, "too_close_to_tell": 3}, "mean_difference": -0.02, "mean_absolute_difference_as_percent_of_the_mean_size": 8.5, "mean_absolute_difference_in_changes_between_members_as_percent_of_their_mean_size": null}, "RPBE-D3 against r²SCAN+rVV10": {"on_each_member's_sign": {"agree": 3, "disagree": 0}, "on_each_pair's_order": {"agree": 0, "disagree": 0, "too_close_to_tell": 3}, "mean_difference": 0.0233, "mean_absolute_difference_as_percent_of_the_mean_size": 9.9, "mean_absolute_difference_in_changes_between_members_as_percent_of_their_mean_size": null}, "HSE06-D3 against r²SCAN+rVV10": {"on_each_member's_sign": {"agree": 3, "disagree": 0}, "on_each_pair's_order": {"agree": 0, "disagree": 0, "too_close_to_tell": 3}, "mean_difference": -0.0133, "mean_absolute_difference_as_percent_of_the_mean_size": 5.6, "mean_absolute_difference_in_changes_between_members_as_percent_of_their_mean_size": null}, "ωB97M-V against r²SCAN+rVV10": {"on_each_member's_sign": {"agree": 3, "disagree": 0}, "on_each_pair's_order": {"agree": 0, "disagree": 0, "too_close_to_tell": 3}, "mean_difference": 0.0833, "mean_absolute_difference_as_percent_of_the_mean_size": 35.2, "mean_absolute_difference_in_changes_between_members_as_percent_of_their_mean_size": null}}}]}